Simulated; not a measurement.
{"material": "Im-3m K(110) on R3m MoS₂(0001)", "family": "metals on semiconductors and insulators", "design": {"substrate": "MoS2 R3m", "film": "K", "fit": 1}, "method": "One abrupt interface between two stoichiometric slabs in vacuum, at 0 K, with the film strained to the substrate. Indices are on the axes of each space group's standard setting. Each crystal was relaxed beforehand in r²SCAN+rVV10 in VASP. The learned potential PET-MAD ranked its faces and endings, and with D3 chose the arrangement, and but for magnetic metals and some other magnets set the film's thinning and inner displacements and each slab's far face, which DFT holds as they are. r²SCAN+rVV10 in our DFT code (PAW, 480 eV, dipole correction) relaxed up to 6 Å on each side of the interface, and the same atoms of each slab alone, for up to three pairs of endings. The values are those of the pair with the highest work of separation less the cost of its two cuts, which is the potential's less what the bare slabs gain in DFT. Band edges are those of the unstrained bulk crystals in HSE06, plus any spin–orbit shift from r²SCAN in VASP, lined up by the atoms' potentials in each slab's middle, and followed to the interface along any field there.", "check_against_measurements": {"summary": "The barriers were compared with published measurements on 249 pairs, whatever face was measured and with a pair's two barriers related by its measured gap, and were 0.45 eV off for electrons and 0.53 for holes (root mean square), with the largest misses on wide gaps. Their differences between two substrates under one metal beat predicting none, though for electrons only narrowly without the gaps of over 5 eV, but those between two metals on one substrate didn't: they were 0.44 eV off against 0.38, though 70% of those measured at 0.2 eV or more had the right sign. The works were compared with those of 62 pairs, mostly from liquid drops on ceramics or glass and then raised by 28% (the median by which the solid metals' calculated surface energies exceed their liquids' measured surface tensions), and were 0.76 J/m² too high on average, most of all on nitrides, SiC and diamond, and their differences were worse than predicting none (1.04 against 0.54 J/m²). The dipole is unchecked. Where two metals' barriers were calculated to differ by 0.65 eV or more, the measured difference was typically a third of that, so a ranking of metals is the calculation's, and may not hold in real contacts. The 25 electron barriers that were calculated at 0.6 eV or less, with 1.5 eV or more for holes, were 0.5 eV too low on average. About a fifth of the library was added after this comparison: most of its magnets, ordered alloys and semimetals, every crystal of over 24 atoms, and those with Pr, Nd or a noble gas. Eleven electron barriers with those metals, seven of them Cr's, were then 0.77 eV off, or 0.43 without Cr on BN, which was 2.2 eV too low. Three more were stopped unfinished.", "properties": {"electron barrier": {"bar": "missed, with an error in a change of substrate of 0.63 eV, against a bar of 0.40 and 1.31 for predicting no change", "least_change_taken_as_resolved": "0.65 eV"}, "hole barrier": {"bar": "missed, with an error in a change of substrate of 0.80 eV, against a bar of 0.40 and 1.71 for predicting no change", "least_change_taken_as_resolved": "0.8 eV"}}, "failed": {"a barrier's change between two metals on one substrate": "an error of 0.44 eV, against a bar of 0.40 and 0.38 for predicting no change", "work of separation": "an error in a change of 1.04 J/m², against a bar of 0.45 and 0.54 for predicting no change"}}, "known_limit": "Against measurements of liquid metals on crystals with a gap, this method's works of separation did worse than predicting no change. They are those of ideal, clean faces, and can be many times the measured ones, above all on diamond, SiC and nitrides. Our DFT code often warns that a k-mesh, which is shifted off Γ, lacks the crystal's symmetry. For 107 bulk crystals with that warning, the HSE06 gaps were within 0.1 eV of VASP's. Its effect on the slabs is untested.", "warnings": ["Nothing tests whether the two crystals would react, or whether this interface could be grown. Other faces, endings or oxygen contents can give very different values."], "substrate": {"formula": "MoS2", "space_group": "R3m", "lattice_lengths_A": [3.178, 3.178, 18.608], "face": "(0001)", "cells_in_the_ending": 1, "outer_planes_before_relaxing": "S, Mo at 1.6 Å", "hse06_gap_eV": 1.41, "r2scan_rvv10_gap_without_spin_orbit_coupling_eV": 1.02, "spin_orbit_coupling_included": true, "bare_ionisation_energy_eV": 5.74, "bare_electron_affinity_eV": 4.33}, "film": {"formula": "K", "space_group": "Im-3m", "lattice_lengths_A": [5.304, 5.304, 5.304], "face": "(110)", "cells_in_the_ending": 1, "outer_planes_before_relaxing": "K, K at 3.8 Å", "note": "The lattice lengths are the unstrained crystal's, and the bare levels the strained film's.", "bare_work_function_eV": 2.39}, "fit": "3 cells of K(110) on 7 of MoS₂(0001), with [001] along [10-10], in 61.2 Å² and 96 atoms; the film is strained by +3.8% and −1.2% in the plane and −1.6% along its normal", "values": {"electron_barrier_eV": 0.37, "hole_barrier_eV": 1.04, "work_of_separation_J_per_m2": 0.68, "shortest_distance_across_A": 3.05, "interface_dipole_eV": -2.3}, "standard_errors": {}, "definitions": {"electron_barrier_eV": "The substrate's conduction edge less the Fermi level.", "hole_barrier_eV": "The Fermi level less the substrate's valence edge.", "work_of_separation_J_per_m2": "The energy to part the interface into two relaxed slabs, with the film still strained.", "shortest_distance_across_A": "The shortest distance between an atom of the substrate and one of the film.", "interface_dipole_eV": "How far joining raises the film's levels against the substrate's, from where a common vacuum level puts them."}, "search": ["the learned potential PET-MAD, with D3's dispersion, relaxed 32 placings, and has a work of separation of 0.94 J/m² for this one", "MoS₂ ends, before relaxing and in one cell of its face, in S, Mo at 1.6 Å"], "other_endings": [], "bonding": "shortest distance across 3.05 Å (K–S, the film's atom first); contacts within 1.17 times their covalent radii and 0.7 Å of both atoms' shortest: K–S 14.7 per nm² at 3.05–3.43 Å", "structure": {"cell_A": [[0.0, 5.504, 0.0], [-11.121, -2.752, 0.0], [0.0, 0.0, 50.4]], "symbols": "S Mo S S Mo S S Mo S S Mo S S Mo S S Mo S S Mo S S Mo S S Mo S S Mo S S Mo S S Mo S S Mo S S Mo S S Mo S S Mo S S Mo S S Mo S S Mo S S Mo S S Mo S S Mo S S Mo S S Mo S S Mo S S Mo S S Mo S S Mo S K K K K K K K K K K K K", "substrate_atoms": 84, "positions_from_the_learned_potential_A": [[-7.95, 0.93, 7.6], [-7.95, 2.76, 9.15], [-7.95, 0.93, 10.71], [-9.53, 0.0, 13.74], [-9.53, 1.83, 15.3], [-9.53, 0.0, 16.85], [-9.53, 1.83, 19.95], [-7.94, 0.92, 21.5], [-9.53, 1.83, 23.05], [-7.94, 0.92, 26.09], [-7.94, 2.76, 27.65], [-7.93, 0.94, 29.18], [-4.77, 0.93, 7.6], [-4.77, 2.76, 9.15], [-4.77, 0.93, 10.71], [-6.36, 0.0, 13.74], [-6.36, 1.83, 15.3], [-6.36, 0.0, 16.85], [-6.36, 1.83, 19.95], [-4.77, 0.92, 21.5], [-6.36, 1.83, 23.05], [-4.76, 0.91, 26.08], [-4.76, 2.74, 27.65], [-4.76, 0.89, 29.19], [-6.36, 3.68, 7.6], [-6.36, 0.01, 9.15], [-6.36, 3.68, 10.71], [-7.94, 2.75, 13.74], [-7.94, -0.92, 15.3], [-7.94, 2.75, 16.85], [-7.94, -0.92, 19.95], [-6.36, 3.67, 21.5], [-7.94, -0.92, 23.05], [-6.35, 3.66, 26.08], [-6.35, -0.01, 27.64], [-6.34, 3.66, 29.21], [-1.59, 0.93, 7.6], [-1.59, 2.76, 9.15], [-1.59, 0.93, 10.71], [-3.18, 0.0, 13.74], [-3.18, 1.83, 15.3], [-3.18, 0.0, 16.85], [-3.18, 1.83, 19.95], [-1.59, 0.92, 21.5], [-3.18, 1.83, 23.05], [-1.58, 0.91, 26.07], [-1.58, 2.75, 27.63], [-1.6, 0.93, 29.18], [-3.18, 3.68, 7.6], [-3.18, 0.01, 9.15], [-3.18, 3.68, 10.71], [-4.77, 2.75, 13.74], [-4.77, -0.92, 15.3], [-4.77, 2.75, 16.85], [-4.77, -0.92, 19.95], [-3.18, 3.67, 21.5], [-4.77, -0.92, 23.05], [-3.17, 3.66, 26.07], [-3.18, -0.0, 27.63], [-3.14, 3.68, 29.18], [-9.53, -1.83, 7.6], [-9.54, 0.01, 9.15], [-9.53, -1.82, 10.71], [-0.0, 0.0, 13.74], [-0.0, 1.83, 15.3], [-11.12, -2.75, 16.85], [-0.0, 1.83, 19.95], [-9.53, -1.83, 21.5], [-11.12, -0.92, 23.05], [-9.52, -1.84, 26.08], [-9.52, -0.02, 27.64], [-9.53, -1.84, 29.21], [-0.0, 3.68, 7.6], [-0.0, 0.01, 9.15], [-0.0, 3.68, 10.71], [-1.59, 2.75, 13.74], [-1.59, 4.59, 15.3], [-1.59, 2.75, 16.85], [-1.59, 4.59, 19.95], [-0.0, 3.67, 21.5], [-1.59, 4.59, 23.05], [-11.11, 0.91, 26.08], [-11.11, 2.74, 27.65], [-11.11, 0.88, 29.18], [-4.42, -0.31, 42.8], [-4.42, 2.44, 39.12], [-4.43, -0.28, 35.41], [-4.37, 2.56, 31.74], [-0.71, 2.44, 42.8], [-0.72, 5.19, 39.12], [-0.74, 2.46, 35.38], [-0.37, 5.3, 31.73], [-8.13, 2.44, 42.8], [-8.13, -0.31, 39.12], [-8.15, 2.38, 35.45], [-7.92, -0.58, 31.81]], "relaxed_positions_A": [[-7.95, 0.93, 7.6], [-7.95, 2.76, 9.15], [-7.95, 0.93, 10.71], [-9.53, 0.0, 13.74], [-9.53, 1.83, 15.3], [-9.53, 0.0, 16.85], [-9.53, 1.83, 19.95], [-7.94, 0.92, 21.5], [-9.53, 1.83, 23.05], [-7.94, 0.92, 26.09], [-7.94, 2.76, 27.65], [-7.94, 0.94, 29.2], [-4.77, 0.93, 7.6], [-4.77, 2.76, 9.15], [-4.77, 0.93, 10.71], [-6.36, 0.0, 13.74], [-6.36, 1.83, 15.3], [-6.36, 0.0, 16.85], [-6.36, 1.83, 19.95], [-4.77, 0.92, 21.5], [-6.36, 1.83, 23.05], [-4.77, 0.92, 26.08], [-4.76, 2.75, 27.64], [-4.76, 0.9, 29.19], [-6.36, 3.68, 7.6], [-6.36, 0.01, 9.15], [-6.36, 3.68, 10.71], [-7.94, 2.75, 13.74], [-7.94, -0.92, 15.3], [-7.94, 2.75, 16.85], [-7.94, -0.92, 19.95], [-6.36, 3.67, 21.5], [-7.94, -0.92, 23.05], [-6.35, 3.67, 26.09], [-6.36, -0.01, 27.64], [-6.34, 3.67, 29.23], [-1.59, 0.93, 7.6], [-1.59, 2.76, 9.15], [-1.59, 0.93, 10.71], [-3.18, 0.0, 13.74], [-3.18, 1.83, 15.3], [-3.18, 0.0, 16.85], [-3.18, 1.83, 19.95], [-1.59, 0.92, 21.5], [-3.18, 1.83, 23.05], [-1.58, 0.91, 26.07], [-1.58, 2.75, 27.62], [-1.61, 0.93, 29.19], [-3.18, 3.68, 7.6], [-3.18, 0.01, 9.15], [-3.18, 3.68, 10.71], [-4.77, 2.75, 13.74], [-4.77, -0.92, 15.3], [-4.77, 2.75, 16.85], [-4.77, -0.92, 19.95], [-3.18, 3.67, 21.5], [-4.77, -0.92, 23.05], [-3.18, 3.66, 26.08], [-3.17, -0.0, 27.62], [-3.15, 3.68, 29.19], [-9.53, -1.83, 7.6], [-9.54, 0.01, 9.15], [-9.53, -1.82, 10.71], [0.0, 0.0, 13.74], [0.0, 1.83, 15.3], [-11.12, -2.75, 16.85], [0.0, 1.83, 19.95], [-9.53, -1.83, 21.5], [-11.12, -0.92, 23.05], [-9.53, -1.84, 26.09], [-9.52, -0.01, 27.64], [-9.54, -1.84, 29.22], [-0.0, 3.68, 7.6], [-0.0, 0.01, 9.15], [-0.0, 3.68, 10.71], [-1.59, 2.75, 13.74], [-1.59, 4.59, 15.3], [-1.59, 2.75, 16.85], [-1.59, 4.59, 19.95], [0.0, 3.67, 21.5], [-1.59, 4.59, 23.05], [-11.1, 0.92, 26.08], [-11.12, 2.75, 27.64], [-11.11, 0.9, 29.19], [-4.42, -0.32, 42.86], [-4.42, 2.43, 39.17], [-4.43, -0.29, 35.48], [-4.37, 2.53, 31.79], [-0.71, 2.43, 42.86], [-0.72, 5.18, 39.17], [-0.73, 2.45, 35.47], [-0.39, 5.28, 31.79], [-8.13, 2.43, 42.86], [-8.13, -0.32, 39.17], [-8.14, 2.37, 35.51], [-7.94, -0.63, 31.81]], "largest_force_eV_per_A": 0.044}, "run_times": ["structure search with the learned potential PET-MAD and D3 (96 atoms): 163 s on 16 vCPUs (AMD EPYC).", "r²SCAN+rVV10 potentials and edges of a bulk crystal in our DFT code (3 atoms): 9 s on 16 vCPUs (AMD EPYC).", "HSE06 band edges of a bulk crystal in our DFT code (3 atoms): 17 s on 16 vCPUs (AMD EPYC).", "r²SCAN+rVV10 relaxation of a slab in our DFT code, 2 runs (84 to 96 atoms): 62 to 134 s each on 16 vCPUs (AMD EPYC, Intel Xeon).", "r²SCAN+rVV10 single point of a slab in our DFT code, 2 runs (84 to 96 atoms): 77 to 297 s each on 16 vCPUs (AMD EPYC, Intel Xeon).", "r²SCAN+rVV10 relaxation of a slab in our DFT code (12 atoms): 46 s on 16 vCPUs (Intel Xeon).", "r²SCAN+rVV10 single point of a slab in our DFT code (12 atoms): 48 s on 16 vCPUs (Intel Xeon)."]}